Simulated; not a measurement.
{"formula": "BaRuPoO6", "space_group": "P312", "property": "effective masses", "method": {"name": "r²SCAN without spin–orbit coupling or phonons, as the bare bands' conductivity masses, averaged over each edge's carriers at 300 K", "program": "The DFT code and BoltzTraP2 26.3.1", "known_error": "We have no test on magnets or on bands as narrow as its electrons', whose masses depend strongly on the functional, and whose real carriers often hop as small polarons."}, "notes": ["A carrier's mass is the harmonic mean over directions.", "The distance to the next band is the least at one k-point, among the states within 0.1 eV of the edge.", "Spin–orbit coupling on its heavy atoms can change the masses markedly.", "The moments are held in their order, which a real crystal may have lost at 300 K. Another order, even of nearly the same energy, can halve or double a heavy mass.", "Values are capped at 50 mₑ. A heavier mass is only rough, and the interpolation's noise can make it far too light.", "The remaining notes are on the crystal's structure and ground state.", "Nearly all the compounds of Po from which the hull is built are copies of like elements' compounds, so a missing competing phase is likelier than usual.", "The magnetic orders were compared without spin–orbit coupling, which is strong on Ru, and can change which is lowest.", "r²SCAN can choose the wrong magnetic order, or give one to a crystal that really has none."], "caution": "The crystal's structure or ground state is in some doubt; see the notes after the results.", "structure": {"cell": {"a": 5.456, "c": 5.726}, "sites": [["Ba", "1a", 0, 0, 0], ["Ru", "1d", "1/3", "2/3", 0.5], ["Po", "1f", "2/3", "1/3", 0.5], ["O", "6l", 0.0267, 0.3883, 0.6942]], "relaxed_in": "r²SCAN", "starting_structure": "a guess, made by putting other elements into another crystal's structure, with its cell estimated from like compounds, by learned potentials and a fit to DFT's volumes"}, "values": {"electron_mass_mₑ": 5.2, "electron_masses_by_direction_mₑ": {"in the ab plane": 3.5, "along c": "over 50"}, "electron_density_of_states_mass_mₑ": 14, "effective_density_of_conduction_states_at_300_K_per_cm3": 1.3e+21, "distance_to_the_next_conduction_band_of_its_spin_eV": 0.0, "hole_mass_mₑ": 2.2, "hole_masses_by_direction_mₑ": {"in the ab plane": 1.5, "along c": "over 50"}, "hole_density_of_states_mass_mₑ": 4.2, "effective_density_of_valence_states_at_300_K_per_cm3": 2.2e+20, "distance_to_the_next_valence_band_of_its_spin_eV": 0.22}, "ground_state": {"method": "r²SCAN", "program": "dft", "energy_above_hull_meV_per_atom": 18, "magnetic_order": "antiferromagnetic"}, "notes_on_the_results": {"notes": ["Electrons: 3.52 mₑ in the ab plane and 220 along c, with a harmonic mean of 5.24. Their density-of-states mass, with all bands and valleys, is 13.9 mₑ. At the edge's own wavevector, the next band of its spin lies 0.14 eV higher. Among the states within 0.1 eV of the edge, that vertical distance falls to zero.", "Holes: 1.50 mₑ in the ab plane and 120 along c, with a harmonic mean of 2.23. Their density-of-states mass, with all bands and valleys, is 4.20 mₑ. At the edge's own wavevector, the next band of its spin lies 0.46 eV lower. Among the states within 0.1 eV of the edge, that vertical distance falls to about 0.22 eV.", "The magnetic cell is twice as large as the crystal's primitive cell. That folds the bands, so the next band can be the same one, brought from another wavevector.", "The remaining notes are on the crystal's structure and ground state.", "Without a U, the gap in r²SCAN of a compound with moments on an open d shell can be several times too narrow."]}, "run_times": {"this_property": ["r²SCAN single point with band energies, 6 runs (18 atoms, 196 k-points, spin-polarised): from 34 s (bands at 2 k-points) to 4.0 min (bands at 320 k-points) on 16 vCPUs (Intel Xeon), summing to 12 min.", "BoltzTraP2, band interpolation and Boltzmann transport (18 atoms, 12 bands, 232 irreducible k-points): 8 s on 4 vCPUs (AMD EPYC).", "Together these used 3.2 vCPU-hours."]}}